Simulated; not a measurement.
{"formula": "Ba5Mg2Sb5F", "space_group": "Cmcm", "property": "effective masses", "method": {"name": "r²SCAN+rVV10 without spin–orbit coupling or phonons, as the bare bands' conductivity masses, averaged over each edge's carriers at 300 K", "program": "The DFT code and BoltzTraP2 26.3.1", "known_error": "Our tests don't cover masses that fail their checks, or that are from a gap under 0.1 eV."}, "notes": ["Values are capped at 50 mₑ. A heavier mass is only rough, and the interpolation's noise can make it far too light."], "caution": "Some of these results are doubtful; see the notes after them.", "values": {"electron_mass_mₑ": null, "hole_mass_mₑ": null}, "structure": {"cell": {"a": 4.954, "b": 23.25, "c": 15.421}, "sites": [["Ba", "4a", 0, 0, 0], ["Ba", "4c", 0, 0.0948, 0.25], ["Ba", "4c", 0, 0.8997, 0.25], ["Ba", "8f", 0, 0.2764, 0.6199], ["Mg", "8f", 0, 0.3657, 0.0894], ["Sb", "4c", 0, 0.293, 0.25], ["Sb", "8f", 0, 0.1493, 0.0052], ["Sb", "8f", 0, 0.4893, 0.1584], ["F", "4c", 0, 0.649, 0.25]], "relaxed_in": "r²SCAN+rVV10", "starting_structure": "a guess, made by putting other elements into another crystal's structure, and relaxing or resizing it with learned potentials"}, "ground_state": {"method": "r²SCAN+rVV10", "program": "dft", "energy_above_hull_meV_per_atom": 0, "magnetic_order": "none"}, "notes_on_the_results": {"notes": ["Carrier masses, by BoltzTraP2 on the DFT code's bands in r²SCAN+rVV10 without spin–orbit coupling, whose gap is 0.09 eV. They are averaged over the carriers in all of a band edge's valleys at 300 K, with one relaxation time. Below, k is in the reciprocal axes of the conventional cell. The figures in these notes are only a guide, and aren't given as values.", "Electrons, whose edge lies at the zone-boundary point k = (0, 1, 0): 0.16 mₑ along c, 0.64 along a and 270 along b, with a harmonic mean of 0.38. Their band comes within 0.02 eV of that edge at Γ, where the gap counts as direct. Their density-of-states mass, with all bands and valleys, is 1.02 mₑ. At the edge's own wavevector, the next band lies 0.58 eV higher. Among the states within 0.1 eV of the edge, that vertical distance falls to about 0.51 eV.", "Holes, whose edge lies at Γ: 0.34 mₑ along a, 0.49 along c and 65 along b, with a harmonic mean of 0.60. Their density-of-states mass, with all bands and valleys, is 1.17 mₑ. At the edge's own wavevector, the next band lies 0.27 eV lower. Among the states within 0.1 eV of the edge, that vertical distance falls to about 0.10 eV.", "With a gap under 0.1 eV the masses are unsure, since a slight error in the levels could close it, or change a light mass greatly.", "The remaining notes are on the crystal's structure and ground state.", "In r²SCAN+rVV10, a gap as narrow as this crystal's is often half the real one, or less.", "Spin–orbit coupling takes the ground state's density of states at the Fermi level from 0.00 to 0.02 per eV per atom."]}, "run_times": {"this_property": ["r²SCAN+rVV10 single point with band energies, 6 runs (26 atoms, 81 k-points): from 26 s (bands at 20 k-points) to 2.6 min (bands at 320 k-points) on 16 vCPUs (AMD EPYC), summing to 10 min.", "BoltzTraP2, band interpolation and Boltzmann transport (26 atoms, 6 bands, 546 irreducible k-points): 16 s on 4 vCPUs (AMD EPYC).", "Together these used 2.8 vCPU-hours."]}}